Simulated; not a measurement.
{"material": "amorphous Si₄₂Mg₃₄Sc₂₄ oxide", "family": "silicate, aluminate and oxynitride glasses", "design": {"Al": 0, "Mg": 34, "Sr": 0, "La": 0, "Y": 0, "Sc": 24, "Ta": 0, "Ti": 0, "nitrogen": 0}, "nominal_atomic_percent": {"Si": 16.54, "Mg": 13.39, "Sc": 9.45, "O": 60.63}, "method": "One small cell of this glass, which a learned potential quenched from the melt. r²SCAN in the DFT code relaxed the atoms without spin, in a cell whose volume the potential had set, and HSE06 was run on the result. A gap lies between a cell's highest filled and lowest empty levels at Γ, so tail and defect states count. The formation energy is from the elements' crystals and O₂ and N₂ molecules, with no correction. The quench is many orders of magnitude faster than any real melt's, and the glass has no hydrogen or pores, so a deposited film may be denser or lighter. This composition may crystallise or unmix when it is really melted.", "check_against_measurements": "None of these values has been checked against measurements.", "atoms_in_the_cell": {"Mg": 11, "O": 51, "Sc": 8, "Si": 14}, "shows_crystalline_order": false, "formation_energy_ev_per_atom": -3.121, "r2scan_gap_ev": 4.403, "hse06_gap_ev": 5.632, "relaxation": {"converged": true, "steps": 5, "energy_change_ev": -0.079, "largest_force_left_ev_per_angstrom": 0.047}, "structure_from_the_learned_potential": {"cubic_cell_side_angstrom": 10.175, "positions_angstrom": {"Mg": [[3.322, 10.063, 7.227], [5.774, 8.397, 5.095], [7.022, 9.525, 7.584], [2.094, 7.089, 8.495], [2.639, 7.512, 3.58], [9.859, 6.729, 4.18], [8.197, 9.294, 3.083], [1.102, 1.677, 0.207], [3.488, 0.175, 9.93], [4.748, 5.229, 6.875], [1.113, 4.684, 2.697]], "O": [[3.091, 4.706, 2.106], [3.02, 1.813, 0.973], [8.092, 2.296, 4.671], [6.609, 8.499, 1.876], [0.987, 4.048, 6.313], [7.673, 5.991, 7.784], [9.266, 5.697, 2.727], [1.627, 5.866, 4.424], [0.243, 4.803, 0.762], [7.89, 3.941, 1.115], [7.487, 8.221, 6.166], [9.742, 8.657, 4.335], [5.113, 6.407, 8.456], [1.439, 7.486, 2.064], [4.957, 8.809, 6.857], [8.807, 0.968, 2.647], [0.235, 3.002, 3.16], [9.124, 1.584, 10.008], [6.189, 2.169, 2.779], [9.244, 8.609, 1.45], [4.162, 9.645, 1.574], [4.499, 1.035, 8.425], [4.563, 7.998, 3.589], [6.674, 10.17, 4.345], [3.513, 2.14, 3.565], [1.353, 3.305, 9.099], [2.135, 9.39, 4.128], [7.096, 1.376, 8.091], [9.699, 1.449, 7.472], [2.802, 6.042, 6.846], [0.885, 8.246, 9.694], [3.51, 4.06, 5.467], [3.415, 8.553, 8.765], [6.029, 6.158, 5.653], [2.608, 5.612, 9.892], [8.392, 3.603, 8.443], [5.472, 2.223, 5.309], [1.822, 0.713, 8.683], [5.058, 4.647, 0.549], [1.145, 9.241, 6.517], [6.068, 8.716, 9.211], [2.975, 1.574, 6.138], [8.567, 9.182, 8.717], [8.039, 6.218, 0.263], [5.958, 2.151, 0.124], [0.268, 0.978, 4.823], [5.522, 3.616, 8.101], [4.338, 7.068, 1.189], [8.818, 5.962, 5.613], [0.506, 5.761, 8.479], [1.248, 10.106, 1.323]], "Sc": [[7.67, 2.031, 1.297], [1.398, 2.219, 7.309], [9.383, 4.899, 7.245], [7.775, 8.217, 0.101], [4.495, 2.918, 1.689], [2.73, 0.493, 2.594], [0.227, 9.623, 8.299], [6.644, 4.957, 9.301]], "Si": [[0.738, 9.582, 4.965], [4.903, 8.012, 8.332], [1.175, 4.815, 9.599], [3.779, 5.577, 0.917], [3.867, 2.464, 5.109], [8.594, 1.994, 8.516], [7.447, 6.615, 6.281], [5.003, 8.318, 2.046], [8.848, 5.215, 1.28], [5.662, 2.091, 8.679], [0.675, 8.555, 1.127], [6.621, 1.617, 4.279], [2.164, 5.049, 5.758], [9.484, 1.896, 3.832]]}}, "structure_relaxed_by_dft": {"cubic_cell_side_angstrom": 10.175, "positions_angstrom": {"Mg": [[3.352, 10.066, 7.214], [5.768, 8.397, 5.101], [7.04, 9.534, 7.584], [2.12, 7.081, 8.51], [2.639, 7.491, 3.575], [9.852, 6.718, 4.184], [8.206, 9.322, 3.079], [1.097, 1.67, 0.209], [3.503, 0.162, 9.933], [4.769, 5.225, 6.849], [1.096, 4.691, 2.704]], "O": [[3.076, 4.705, 2.105], [3.027, 1.805, 0.974], [8.082, 2.298, 4.696], [6.611, 8.513, 1.89], [0.985, 4.047, 6.331], [7.642, 5.96, 7.774], [9.297, 5.699, 2.711], [1.614, 5.852, 4.433], [0.243, 4.754, 0.749], [7.863, 3.982, 1.099], [7.488, 8.222, 6.18], [9.734, 8.641, 4.316], [5.091, 6.406, 8.434], [1.445, 7.484, 2.059], [4.957, 8.815, 6.852], [8.786, 1.008, 2.646], [0.221, 3.035, 3.223], [9.116, 1.611, 10.017], [6.185, 2.181, 2.791], [9.255, 8.625, 1.445], [4.156, 9.622, 1.567], [4.507, 1.04, 8.421], [4.564, 7.988, 3.591], [6.672, 10.171, 4.342], [3.513, 2.133, 3.557], [1.387, 3.292, 9.107], [2.125, 9.375, 4.121], [7.108, 1.382, 8.098], [9.714, 1.451, 7.486], [2.811, 6.044, 6.835], [0.882, 8.248, 9.684], [3.51, 4.054, 5.459], [3.423, 8.557, 8.771], [6.012, 6.198, 5.645], [2.589, 5.625, 9.901], [8.402, 3.611, 8.44], [5.452, 2.198, 5.322], [1.824, 0.705, 8.689], [5.027, 4.626, 0.524], [1.126, 9.229, 6.508], [6.079, 8.709, 9.194], [2.96, 1.571, 6.132], [8.582, 9.214, 8.731], [8.093, 6.239, 0.234], [5.951, 2.154, 0.128], [0.252, 0.957, 4.802], [5.54, 3.616, 8.094], [4.358, 7.047, 1.201], [8.809, 5.972, 5.626], [0.513, 5.756, 8.471], [1.258, 10.105, 1.314]], "Sc": [[7.661, 2.07, 1.303], [1.413, 2.205, 7.342], [9.368, 4.901, 7.239], [7.793, 8.232, 0.106], [4.484, 2.926, 1.707], [2.733, 0.472, 2.596], [0.23, 9.608, 8.288], [6.648, 4.954, 9.312]], "Si": [[0.723, 9.567, 4.951], [4.908, 8.016, 8.328], [1.174, 4.807, 9.593], [3.771, 5.57, 0.916], [3.855, 2.453, 5.102], [8.601, 2.004, 8.522], [7.429, 6.619, 6.281], [5.006, 8.309, 2.058], [8.865, 5.235, 1.264], [5.669, 2.093, 8.679], [0.683, 8.55, 1.121], [6.614, 1.616, 4.286], [2.161, 5.037, 5.765], [9.469, 1.907, 3.845]]}}, "run_times": ["a learned potential's quench at 7 K/ps in LAMMPS, 4 melts to a run, 4 runs (399 to 401 atoms): 3,436 to 3,736 s each on 4 vCPUs (Intel Xeon).", "a learned potential's quench of 6 small cells in LAMMPS (81 atoms): 203 s on 4 vCPUs (AMD EPYC).", "r²SCAN relaxation, 6 runs (79 to 84 atoms): 15 to 58 s each on 16 vCPUs (AMD EPYC, Intel Xeon).", "r²SCAN single point, 6 runs (79 to 84 atoms): 6 to 9 s each on 16 vCPUs (AMD EPYC, Intel Xeon).", "HSE06 single point, 6 runs (79 to 84 atoms): 12 to 19 s each on 16 vCPUs (AMD EPYC, Intel Xeon)."]}